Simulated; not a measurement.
{"material": "Pmn2₁ Cu₂CdGeS₄(010) on Fm-3m PbSe(111)", "family": "junctions of semiconductors and insulators", "design": {"substrate": "PbSe", "film": "Cu2CdGeS4", "fit": 1}, "method": "One abrupt interface between two stoichiometric slabs in vacuum, at 0 K, with the film strained to the substrate. Indices are on the axes of each space group's standard setting. Each crystal was relaxed beforehand in r²SCAN+rVV10 in VASP. The learned potential PET-MAD ranked its faces and endings, and with D3 chose the arrangement, and but for magnetic metals and some other magnets set the film's thinning and inner displacements and each slab's far face, which DFT holds as they are. r²SCAN+rVV10 in our DFT code (PAW, 480 eV, dipole correction) relaxed up to 6 Å on each side of the interface, and the same atoms of each slab alone, for up to three pairs of endings. The values are those of the pair with the highest work of separation less the cost of its two cuts, which is the potential's less what the bare slabs gain in DFT. Band edges are those of the unstrained bulk crystals in HSE06, plus any spin–orbit shift, lined up by the atoms' potentials in each slab's middle, and followed to the interface along any field there. The spin–orbit shifts of PbSe are HSE06's own, on that build. They're how far the whole zone's edges move, against the mean potential, when the coupling is turned on. The spin–orbit shifts of Cu₂CdGeS₄ are from r²SCAN in VASP.", "check_against_measurements": {"summary": "The valence offsets were compared with published measurements on 103 pairs, whatever face was measured, and the conduction offsets on 40, many of them derived from measured gaps. They were 0.91 and 0.93 eV off (root mean square). Half of the valence offsets were within 0.38 eV, but 19 missed by over 1 eV, and the worst by 3.9 eV. Sorted afterwards, those with a face that is said to be made neutral by a partly filled plane, or with a warning of a field, did no better than predicting no change, and those with a gap of over 6 eV were about 1.2 eV off. The work and the dipole are unchecked. About a fifth of the library was added after this comparison: most of its magnets, ordered alloys and semimetals, every crystal of over 24 atoms, and those with Pr, Nd or a noble gas.", "properties": {"valence offset": {"bar": "missed, with a mean error in a change of 0.92 eV, against a bar of 0.35 and 1.76 for predicting no change", "least_change_taken_as_resolved": "0.95 eV"}, "conduction offset": {"bar": "missed, with a mean error in a change of 0.70 eV, against a bar of 0.35 and 1.42 for predicting no change", "least_change_taken_as_resolved": "0.95 eV"}}}, "known_limit": "Our DFT code often warns that a k-mesh, which is shifted off Γ, lacks the crystal's symmetry. For 107 bulk crystals with that warning, the HSE06 gaps were within 0.1 eV of VASP's. Its effect on the slabs is untested.", "warnings": ["Nothing tests how far the two crystals would react in time, or whether this interface could be grown. Other faces, endings or oxygen contents can give very different values."], "caution": "Some of these results are doubtful; see the notes after them.", "substrate": {"formula": "PbSe", "space_group": "Fm-3m", "lattice_lengths_A": [6.145, 6.145, 6.145], "face": "(111)", "cells_in_the_ending": 2, "outer_planes_before_relaxing": "Pb, Se₂ at 1.8 Å", "on_the_relaxed_bare_face": "each element's outermost atom lies at a depth of 0.0 Å for Pb and 1.3 Å for Se", "hse06_gap_eV": 0.15, "r2scan_rvv10_gap_without_spin_orbit_coupling_eV": 0.57, "spin_orbit_coupling_included": true, "bare_ionisation_energy_eV": 4.07, "bare_electron_affinity_eV": 3.92}, "film": {"formula": "Cu2CdGeS4", "space_group": "Pmn2_1", "lattice_lengths_A": [7.665, 6.509, 6.278], "face": "(010)", "cells_in_the_ending": 1, "outer_planes_before_relaxing": "Cu₂S₂, GeS at 1.0 Å, CdS at 1.2 Å", "on_the_relaxed_bare_face": "each element's outermost atom lies at a depth of 0.0 Å for S, 0.7 Å for Cu, 1.1 Å for Ge and 1.3 Å for Cd", "note": "The lattice lengths are the unstrained crystal's, and the bare levels the strained film's.", "hse06_gap_eV": 1.7, "r2scan_rvv10_gap_without_spin_orbit_coupling_eV": 0.82, "spin_orbit_coupling_included": true, "bare_ionisation_energy_eV": 5.83, "bare_electron_affinity_eV": 4.13}, "fit": "2 cells of Cu₂CdGeS₄(010) on 6 of PbSe(111), with [100] along [11-2], in 98.1 Å² and 212 atoms; the film is strained by +3.8% and −1.8% in the plane and −0.4% along its normal", "values": {"valence_offset_eV": -1.53, "conduction_offset_eV": 0.01, "work_of_separation_J_per_m2": 0.26, "shortest_distance_across_A": 3.07, "interface_dipole_eV": 0.23, "alignment": "between types I and II, as the two conduction edges are nearly level"}, "standard_errors": {"valence_offset_eV": 0.2, "conduction_offset_eV": 0.2, "interface_dipole_eV": 0.2}, "definitions": {"valence_offset_eV": "The film's valence edge less the substrate's.", "conduction_offset_eV": "The film's conduction edge less the substrate's.", "work_of_separation_J_per_m2": "The energy to part the interface into two relaxed slabs, with the film still strained.", "shortest_distance_across_A": "The shortest distance between an atom of the substrate and one of the film.", "interface_dipole_eV": "How far joining raises the film's levels against the substrate's, from where a common vacuum level puts them.", "standard_errors": "Rough allowances for tied endings, a field in a slab, charge in r²SCAN's bands or a semimetal's gap on the k-mesh. They aren't statistical, and leave out the method's own error."}, "search": ["the learned potential PET-MAD, with D3's dispersion, relaxed 32 placings, and has a work of separation of 0.34 J/m² for this one", "PbSe(111) is made neutral by a partly filled outer plane, and ends, before relaxing and in 2 cells of its face, in Pb, Se₂ at 1.8 Å", "Cu₂CdGeS₄ ends, before relaxing and in one cell of its face, in Cu₂S₂, GeS at 1.0 Å, CdS at 1.2 Å"], "other_endings": [], "bonding": "shortest distance across 3.07 Å (S–Pb, the film's atom first); contacts within 1.17 times their covalent radii and 0.7 Å of both atoms' shortest: Cu–Pb 1.0 per nm² at 3.16 Å", "structure": {"cell_A": [[-6.518, -3.763, 0.0], [6.518, -11.289, 0.0], [0.0, 0.0, 64.0]], "symbols": "Pb Se Se Pb Pb Se Se Pb Pb Se Se Pb Pb Se Se Pb Pb Se Se Pb Pb Se Se Pb Pb Se Se Pb Pb Se Se Pb Pb Se Se Pb Pb Se Se Pb Pb Se Se Pb Pb Se Se Pb Pb Se Se Pb Pb Se Se Pb Pb Se Se Pb Pb Se Se Pb Pb Se Se Pb Pb Se Se Pb Pb Se Se Pb Pb Se Se Pb Pb Se Se Pb S S Cu Cu S Ge Cd S S Cd Ge S Cu Cu S S S S Cu Cu S Ge Cd S S Cd Ge S Cu Cu S S S S Cu Cu S Ge Cd S S Cd Ge S Cu Cu S S S S Cu Cu S Ge Cd S S Cd Ge S Cu Cu S S S S Cu Cu S Ge Cd S S Cd Ge S Cu Cu S S S S Cu Cu S Ge Cd S S Cd Ge S Cu Cu S S S S Cu Cu S Ge Cd S S Cd Ge S Cu Cu S S S S Cu Cu S Ge Cd S S Cd Ge S Cu Cu S S", "substrate_atoms": 84, "positions_from_the_learned_potential_A": [[2.07, -8.84, 6.79], [0.06, -9.99, 8.29], [2.08, -6.32, 8.17], [4.33, -7.54, 10.11], [-0.06, -7.55, 9.97], [2.23, -8.75, 11.86], [-2.22, -8.81, 11.79], [-0.0, -10.03, 13.6], [2.17, -6.27, 13.6], [4.35, -7.53, 15.38], [-0.0, -7.53, 15.38], [2.17, -8.78, 17.15], [-2.17, -8.78, 17.15], [-0.0, -10.03, 18.93], [2.17, -6.27, 18.93], [4.35, -7.53, 20.7], [-0.0, -7.53, 20.7], [2.17, -8.78, 22.47], [-2.17, -8.78, 22.47], [-0.0, -10.03, 24.25], [2.17, -6.27, 24.25], [-2.14, -11.27, 25.97], [-0.05, -7.56, 25.95], [2.24, -8.73, 27.89], [-2.15, -8.78, 27.78], [0.12, -9.94, 29.65], [2.14, -6.28, 29.55], [0.16, -7.43, 31.08], [-0.1, -5.08, 6.79], [-2.11, -6.23, 8.29], [-0.09, -2.56, 8.17], [2.16, -3.78, 10.11], [-2.23, -3.79, 9.97], [0.05, -4.98, 11.86], [-4.4, -5.05, 11.79], [-2.17, -6.27, 13.6], [-0.0, -2.51, 13.6], [2.17, -3.76, 15.38], [-2.17, -3.76, 15.38], [-0.0, -5.02, 17.15], [-4.35, -5.02, 17.15], [-2.17, -6.27, 18.93], [-0.0, -2.51, 18.93], [2.17, -3.76, 20.7], [-2.17, -3.76, 20.7], [-0.0, -5.02, 22.47], [-4.35, -5.02, 22.47], [-2.17, -6.27, 24.25], [-0.0, -2.51, 24.25], [-4.29, -7.5, 26.02], [-2.22, -3.79, 25.94], [0.05, -5.01, 27.87], [-4.37, -5.05, 27.78], [-2.09, -6.33, 29.57], [-0.07, -2.54, 29.48], [-2.15, -3.75, 30.87], [-2.28, -1.32, 6.79], [2.24, -13.75, 8.29], [4.26, -10.09, 8.17], [-0.01, -0.01, 10.11], [2.11, -11.32, 9.97], [4.4, -12.51, 11.86], [-0.05, -12.57, 11.79], [2.17, -13.8, 13.6], [4.35, -10.03, 13.6], [-0.0, -0.0, 15.38], [2.17, -11.29, 15.38], [-2.17, -1.25, 17.15], [-0.0, -12.54, 17.15], [2.17, -13.8, 18.93], [4.35, -10.03, 18.93], [-0.0, -0.0, 20.7], [2.17, -11.29, 20.7], [-2.17, -1.25, 22.47], [-0.0, -12.54, 22.47], [-4.35, -2.51, 24.25], [4.35, -10.03, 24.25], [0.05, -15.01, 26.02], [2.11, -11.31, 25.95], [4.38, -12.5, 27.86], [0.01, -12.54, 27.77], [2.16, -13.71, 29.56], [4.32, -10.06, 29.52], [2.3, -11.21, 31.02], [3.93, -11.66, 57.21], [0.89, -13.41, 57.2], [-1.48, -2.15, 56.51], [-4.64, -3.98, 56.5], [-2.42, -4.17, 56.41], [1.98, -11.79, 56.15], [5.23, -9.9, 55.95], [0.67, -2.0, 55.91], [2.28, -12.31, 53.96], [-2.95, -3.25, 54.0], [0.34, -1.42, 53.76], [5.73, -10.76, 53.59], [3.56, -10.79, 52.83], [0.33, -12.67, 52.83], [-0.72, -3.08, 52.71], [-4.21, -5.1, 52.71], [3.94, -11.69, 50.73], [0.91, -13.43, 50.73], [-1.3, -2.33, 50.6], [-4.56, -4.2, 50.6], [-2.41, -4.18, 49.81], [1.98, -11.79, 49.64], [5.21, -9.86, 49.48], [0.67, -1.98, 49.48], [2.3, -12.33, 47.48], [-2.93, -3.27, 47.49], [0.35, -1.44, 47.32], [5.73, -10.76, 47.15], [3.58, -10.78, 46.36], [0.34, -12.68, 46.36], [-0.72, -3.08, 46.23], [-4.21, -5.1, 46.23], [3.94, -11.69, 44.25], [0.91, -13.43, 44.25], [-1.3, -2.33, 44.12], [-4.56, -4.2, 44.12], [-2.41, -4.18, 43.32], [1.98, -11.79, 43.16], [5.21, -9.86, 42.99], [0.67, -1.98, 42.99], [2.3, -12.33, 41.0], [-2.93, -3.27, 41.0], [0.35, -1.44, 40.84], [5.73, -10.76, 40.67], [3.58, -10.78, 39.87], [0.34, -12.68, 39.88], [-0.72, -3.08, 39.75], [-4.21, -5.1, 39.75], [3.97, -11.65, 37.75], [0.86, -13.44, 37.76], [-1.28, -2.29, 37.65], [-4.58, -4.18, 37.67], [-2.39, -4.18, 36.95], [1.97, -11.77, 36.77], [5.19, -9.81, 36.41], [0.66, -1.92, 36.52], [2.27, -12.36, 34.6], [-2.99, -3.32, 34.67], [0.35, -1.4, 34.35], [5.71, -10.74, 33.98], [3.49, -10.62, 33.89], [0.15, -12.49, 33.9], [-0.75, -3.11, 33.45], [-4.22, -5.05, 33.27], [0.67, -6.02, 57.21], [-2.37, -7.77, 57.2], [1.78, -7.8, 56.51], [-1.38, -9.62, 56.5], [0.84, -9.82, 56.41], [-1.28, -6.15, 56.15], [1.97, -4.25, 55.95], [3.93, -7.65, 55.91], [-0.98, -6.67, 53.96], [0.31, -8.9, 54.0], [3.6, -7.06, 53.76], [2.47, -5.12, 53.59], [0.31, -5.15, 52.83], [-2.93, -7.02, 52.83], [2.54, -8.73, 52.71], [-0.95, -10.75, 52.71], [0.68, -6.04, 50.73], [-2.35, -7.79, 50.73], [1.96, -7.97, 50.6], [-1.31, -9.84, 50.6], [0.85, -9.83, 49.81], [-1.28, -6.14, 49.64], [1.95, -4.21, 49.48], [3.93, -7.63, 49.48], [-0.96, -6.69, 47.48], [0.33, -8.92, 47.49], [3.61, -7.08, 47.32], [2.47, -5.12, 47.15], [0.32, -5.14, 46.36], [-2.92, -7.03, 46.36], [2.54, -8.73, 46.23], [-0.95, -10.75, 46.23], [0.68, -6.04, 44.25], [-2.35, -7.79, 44.25], [1.96, -7.97, 44.12], [-1.31, -9.84, 44.12], [0.85, -9.83, 43.32], [-1.28, -6.14, 43.16], [1.95, -4.21, 42.99], [3.93, -7.63, 42.99], [-0.96, -6.69, 41.0], [0.33, -8.92, 41.0], [3.61, -7.08, 40.84], [2.47, -5.12, 40.67], [0.32, -5.14, 39.87], [-2.92, -7.03, 39.88], [2.54, -8.73, 39.75], [-0.95, -10.75, 39.75], [0.72, -6.0, 37.75], [-2.39, -7.81, 37.76], [1.98, -7.93, 37.65], [-1.34, -9.85, 37.66], [0.85, -9.81, 36.93], [-1.28, -6.14, 36.77], [1.93, -4.16, 36.41], [3.91, -7.59, 36.48], [-0.97, -6.74, 34.59], [0.28, -9.01, 34.62], [3.6, -7.07, 34.31], [2.48, -5.1, 33.98], [0.28, -5.0, 33.98], [-3.1, -6.84, 33.92], [2.46, -8.72, 33.31], [-0.98, -10.72, 33.21]], "relaxed_positions_A": [[2.07, -8.84, 6.79], [0.06, -9.99, 8.29], [2.08, -6.32, 8.17], [4.33, -7.54, 10.11], [-0.06, -7.55, 9.97], [2.23, -8.75, 11.86], [-2.22, -8.81, 11.79], [0.0, -10.03, 13.6], [2.17, -6.27, 13.6], [4.35, -7.53, 15.38], [0.0, -7.53, 15.38], [2.17, -8.78, 17.15], [-2.17, -8.78, 17.15], [0.0, -10.03, 18.93], [2.17, -6.27, 18.93], [4.35, -7.53, 20.7], [0.0, -7.53, 20.7], [2.17, -8.78, 22.47], [-2.17, -8.78, 22.47], [0.0, -10.03, 24.25], [2.17, -6.27, 24.25], [-2.15, -11.28, 26.02], [-0.04, -7.57, 25.99], [2.26, -8.73, 27.9], [-2.15, -8.78, 27.71], [0.08, -9.99, 29.67], [2.14, -6.27, 29.59], [0.12, -7.45, 31.0], [-0.1, -5.08, 6.79], [-2.11, -6.23, 8.29], [-0.09, -2.56, 8.17], [2.16, -3.78, 10.11], [-2.23, -3.79, 9.97], [0.05, -4.98, 11.86], [-4.4, -5.05, 11.79], [-2.17, -6.27, 13.6], [0.0, -2.51, 13.6], [2.17, -3.76, 15.38], [-2.17, -3.76, 15.38], [0.0, -5.02, 17.15], [-4.35, -5.02, 17.15], [-2.17, -6.27, 18.93], [0.0, -2.51, 18.93], [2.17, -3.76, 20.7], [-2.17, -3.76, 20.7], [0.0, -5.02, 22.47], [-4.35, -5.02, 22.47], [-2.17, -6.27, 24.25], [0.0, -2.51, 24.25], [-4.31, -7.52, 26.05], [-2.22, -3.8, 25.99], [0.06, -5.01, 27.86], [-4.37, -5.04, 27.71], [-2.15, -6.36, 29.58], [-0.06, -2.54, 29.51], [-2.16, -3.78, 30.81], [-2.28, -1.32, 6.79], [2.24, -13.75, 8.29], [4.26, -10.09, 8.17], [-0.01, -0.01, 10.11], [2.11, -11.32, 9.97], [4.4, -12.51, 11.86], [-0.05, -12.57, 11.79], [2.17, -13.8, 13.6], [4.35, -10.03, 13.6], [0.0, 0.0, 15.38], [2.17, -11.29, 15.38], [-2.17, -1.25, 17.15], [0.0, -12.54, 17.15], [2.17, -13.8, 18.93], [4.35, -10.03, 18.93], [0.0, 0.0, 20.7], [2.17, -11.29, 20.7], [-2.17, -1.25, 22.47], [0.0, -12.54, 22.47], [-4.35, -2.51, 24.25], [4.35, -10.03, 24.25], [0.03, -15.03, 26.05], [2.12, -11.3, 25.99], [4.4, -12.5, 27.86], [0.01, -12.53, 27.7], [2.13, -13.75, 29.58], [4.34, -10.06, 29.57], [2.3, -11.24, 30.96], [3.93, -11.64, 57.22], [0.89, -13.39, 57.22], [-1.48, -2.13, 56.52], [-4.64, -3.95, 56.52], [-2.42, -4.15, 56.42], [1.98, -11.77, 56.17], [5.23, -9.87, 55.97], [0.67, -1.98, 55.93], [2.28, -12.29, 53.98], [-2.95, -3.23, 54.02], [0.34, -1.4, 53.78], [5.73, -10.74, 53.61], [3.56, -10.77, 52.85], [0.33, -12.65, 52.85], [-0.72, -3.06, 52.73], [-4.21, -5.08, 52.73], [3.93, -11.66, 50.75], [0.91, -13.41, 50.75], [-1.3, -2.3, 50.62], [-4.57, -4.17, 50.62], [-2.41, -4.16, 49.82], [1.98, -11.77, 49.66], [5.21, -9.83, 49.49], [0.67, -1.96, 49.49], [2.3, -12.31, 47.5], [-2.93, -3.25, 47.5], [0.35, -1.41, 47.34], [5.73, -10.74, 47.17], [3.58, -10.76, 46.37], [0.34, -12.65, 46.38], [-0.72, -3.06, 46.25], [-4.21, -5.08, 46.25], [3.93, -11.66, 44.27], [0.91, -13.41, 44.26], [-1.3, -2.3, 44.14], [-4.57, -4.17, 44.14], [-2.41, -4.16, 43.34], [1.98, -11.77, 43.17], [5.21, -9.83, 43.01], [0.67, -1.96, 43.01], [2.3, -12.31, 41.02], [-2.93, -3.25, 41.02], [0.35, -1.41, 40.86], [5.73, -10.74, 40.69], [3.58, -10.76, 39.89], [0.34, -12.65, 39.89], [-0.72, -3.06, 39.77], [-4.21, -5.08, 39.77], [3.96, -11.63, 37.76], [0.86, -13.41, 37.77], [-1.3, -2.27, 37.67], [-4.57, -4.14, 37.68], [-2.4, -4.16, 36.94], [1.97, -11.76, 36.74], [5.18, -9.8, 36.42], [0.68, -1.91, 36.57], [2.28, -12.35, 34.58], [-2.96, -3.3, 34.63], [0.38, -1.4, 34.39], [5.71, -10.75, 34.05], [3.5, -10.62, 33.82], [0.15, -12.51, 33.88], [-0.73, -3.08, 33.44], [-4.22, -5.03, 33.28], [0.67, -5.99, 57.22], [-2.37, -7.75, 57.22], [1.78, -7.78, 56.52], [-1.38, -9.6, 56.52], [0.83, -9.79, 56.42], [-1.28, -6.13, 56.17], [1.97, -4.23, 55.97], [3.93, -7.62, 55.93], [-0.98, -6.64, 53.98], [0.31, -8.88, 54.02], [3.6, -7.04, 53.78], [2.47, -5.09, 53.61], [0.3, -5.13, 52.85], [-2.93, -7.0, 52.85], [2.54, -8.7, 52.73], [-0.95, -10.72, 52.73], [0.68, -6.02, 50.75], [-2.35, -7.77, 50.75], [1.96, -7.95, 50.62], [-1.31, -9.82, 50.62], [0.85, -9.8, 49.82], [-1.28, -6.12, 49.66], [1.95, -4.19, 49.49], [3.93, -7.6, 49.49], [-0.96, -6.66, 47.5], [0.32, -8.89, 47.5], [3.61, -7.06, 47.34], [2.47, -5.09, 47.17], [0.32, -5.11, 46.37], [-2.92, -7.01, 46.38], [2.54, -8.7, 46.25], [-0.95, -10.72, 46.25], [0.68, -6.02, 44.27], [-2.35, -7.77, 44.26], [1.96, -7.95, 44.14], [-1.31, -9.82, 44.14], [0.85, -9.8, 43.34], [-1.28, -6.12, 43.17], [1.95, -4.19, 43.01], [3.93, -7.6, 43.01], [-0.96, -6.66, 41.02], [0.32, -8.89, 41.02], [3.61, -7.06, 40.86], [2.47, -5.09, 40.69], [0.32, -5.11, 39.89], [-2.92, -7.01, 39.89], [2.54, -8.7, 39.77], [-0.95, -10.72, 39.77], [0.7, -5.99, 37.76], [-2.39, -7.78, 37.77], [1.95, -7.93, 37.66], [-1.33, -9.83, 37.66], [0.84, -9.8, 36.9], [-1.29, -6.12, 36.74], [1.93, -4.16, 36.43], [3.91, -7.58, 36.51], [-0.95, -6.72, 34.57], [0.32, -8.98, 34.55], [3.63, -7.07, 34.32], [2.49, -5.08, 34.04], [0.29, -4.97, 33.95], [-3.09, -6.83, 33.87], [2.51, -8.7, 33.29], [-0.96, -10.71, 33.23]], "largest_force_eV_per_A": 0.037}, "notes_on_the_results": {"warnings": ["PbSe's bare levels, and so the dipole, are those of its partly filled plane, and may be far from a real surface's. So may the line-up, where the crystals hardly bond.", "Spin–orbit coupling may close or invert PbSe's gap, so its edges may be out by a few tenths of an eV.", "In r²SCAN's narrower gaps the two crystals' bands overlap, so charge that passes between them may make the offsets too small.", "The comparison with measurements had no search of the whole zone, and took every spin–orbit shift from r²SCAN, so it doesn't test how the edges of PbSe are found here."]}, "run_times": ["structure search with the learned potential PET-MAD and D3 (212 atoms): 427 s on 16 vCPUs (AMD EPYC).", "r²SCAN+rVV10 potentials and edges of a bulk crystal in our DFT code, 2 runs (2 to 16 atoms): 4 to 12 s each on 16 vCPUs (AMD EPYC).", "HSE06 band edges of a bulk crystal in our DFT code, 2 runs (2 to 16 atoms): 6 to 14 s each on 16 vCPUs (AMD EPYC).", "r²SCAN+rVV10 relaxation of a slab in our DFT code, 3 runs (84 to 212 atoms): 121 to 873 s each on 16 vCPUs (AMD EPYC, Intel Xeon).", "r²SCAN+rVV10 single point of a slab in our DFT code (212 atoms): 254 s on 60 vCPUs (AMD EPYC).", "r²SCAN+rVV10 single point of a slab in our DFT code, 2 runs (84 to 128 atoms): 106 to 151 s each on 16 vCPUs (AMD EPYC, Intel Xeon).", "HSE06 band edges of PbSe, at listed points and over the zone, in our DFT code (2 atoms): 9 s on 16 vCPUs (Intel Xeon).", "HSE06 band edges of PbSe over the zone, without and with spin–orbit coupling, each started from r²SCAN, in our DFT code (2 atoms): 41 s on 16 vCPUs (Intel Xeon).", "HSE06 band edges of Cu₂CdGeS₄, at listed points and over the zone, in our DFT code (16 atoms): 17 s on 16 vCPUs (Intel Xeon)."]}